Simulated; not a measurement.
{"material": "Pnma SrRuO₃(010) on F-43m GaP(100)", "family": "metals on semiconductors and insulators", "design": {"substrate": "GaP", "film": "SrRuO3", "fit": 1}, "method": "One abrupt interface between two stoichiometric slabs in vacuum, at 0 K, with the film strained to the substrate. Indices are on the axes of each space group's standard setting. Each crystal was relaxed beforehand in r²SCAN+rVV10 in VASP. The learned potential PET-MAD ranked its faces and endings, and with D3 chose the arrangement, and but for magnetic metals and some other magnets set the film's thinning and inner displacements and each slab's far face, which DFT holds as they are. r²SCAN+rVV10 in our DFT code (PAW, 480 eV, dipole correction) relaxed up to 6 Å on each side of the interface, and the same atoms of each slab alone, for up to three pairs of endings. The values are those of the pair with the highest work of separation less the cost of its two cuts, which is the potential's less what the bare slabs gain in DFT. Band edges are those of the unstrained bulk crystals in HSE06, plus any spin–orbit shift from r²SCAN in VASP, lined up by the atoms' potentials in each slab's middle, and followed to the interface along any field there.", "check_against_measurements": {"summary": "The barriers were compared with published measurements on 249 pairs, whatever face was measured and with a pair's two barriers related by its measured gap, and were 0.45 eV off for electrons and 0.53 for holes (root mean square), with the largest misses on wide gaps. Their differences between two substrates under one metal beat predicting none, though for electrons only narrowly without the gaps of over 5 eV, but those between two metals on one substrate didn't: they were 0.44 eV off against 0.38, though 70% of those measured at 0.2 eV or more had the right sign. The works were compared with those of 62 pairs, mostly from liquid drops on ceramics or glass and then raised by 28% (the median by which the solid metals' calculated surface energies exceed their liquids' measured surface tensions), and were 0.76 J/m² too high on average, most of all on nitrides, SiC and diamond, and their differences were worse than predicting none (1.04 against 0.54 J/m²). The dipole is unchecked. Where two metals' barriers were calculated to differ by 0.65 eV or more, the measured difference was typically a third of that, so a ranking of metals is the calculation's, and may not hold in real contacts. The 25 electron barriers that were calculated at 0.6 eV or less, with 1.5 eV or more for holes, were 0.5 eV too low on average. About a fifth of the library was added after this comparison: most of its magnets, ordered alloys and semimetals, every crystal of over 24 atoms, and those with Pr, Nd or a noble gas. Eleven electron barriers with those metals, seven of them Cr's, were then 0.77 eV off, or 0.43 without Cr on BN, which was 2.2 eV too low. Three more were stopped unfinished.", "properties": {"electron barrier": {"bar": "missed, with an error in a change of substrate of 0.63 eV, against a bar of 0.40 and 1.31 for predicting no change", "least_change_taken_as_resolved": "0.65 eV"}, "hole barrier": {"bar": "missed, with an error in a change of substrate of 0.80 eV, against a bar of 0.40 and 1.71 for predicting no change", "least_change_taken_as_resolved": "0.8 eV"}}, "failed": {"a barrier's change between two metals on one substrate": "an error of 0.44 eV, against a bar of 0.40 and 0.38 for predicting no change", "work of separation": "an error in a change of 1.04 J/m², against a bar of 0.45 and 0.54 for predicting no change"}}, "known_limit": "Against measurements of liquid metals on crystals with a gap, this method's works of separation did worse than predicting no change. They are those of ideal, clean faces, and can be many times the measured ones, above all on diamond, SiC and nitrides. Our DFT code often warns that a k-mesh, which is shifted off Γ, lacks the crystal's symmetry. For 107 bulk crystals with that warning, the HSE06 gaps were within 0.1 eV of VASP's. Its effect on the slabs is untested.", "warnings": ["Nothing tests how far the two crystals would react in time, or whether this interface could be grown. Other faces, endings or oxygen contents can give very different values."], "caution": "Some of these results are doubtful; see the notes after them.", "substrate": {"formula": "GaP", "space_group": "F-43m", "lattice_lengths_A": [5.434, 5.434, 5.434], "face": "(100)", "cells_in_the_ending": 2, "outer_planes_before_relaxing": "Ga, P₂ at 1.4 Å, Ga₂ at 2.7 Å", "on_the_relaxed_bare_face": "each element's outermost atom lies at a depth of 0.0 Å for Ga and 0.2 Å for P", "hse06_gap_eV": 2.21, "r2scan_rvv10_gap_without_spin_orbit_coupling_eV": 1.79, "spin_orbit_coupling_included": true, "bare_ionisation_energy_eV": 5.29, "bare_electron_affinity_eV": 3.08}, "film": {"formula": "SrRuO3", "space_group": "Pnma", "lattice_lengths_A": [5.531, 7.848, 5.568], "face": "(010)", "cells_in_the_ending": 1, "outer_planes_before_relaxing": "Ru₂O₂, O₂ at 0.5 Å, Sr₂O₂ at 2.2 Å", "on_the_relaxed_bare_face": "each element's outermost atom lies at a depth of 0.0 Å for O, 0.3 Å for Ru and 2.1 Å for Sr", "note": "The lattice lengths are the unstrained crystal's, and the bare levels the strained film's.", "bare_work_function_eV": 4.73}, "fit": "1 cell of SrRuO₃(010) on 2 of GaP(100), with [001] along [001], in 29.5 Å² and 58 atoms; the film is strained by −1.8% and −2.4% in the plane and +2.3% along its normal", "values": {"electron_barrier_eV": 0.94, "hole_barrier_eV": 1.27, "work_of_separation_J_per_m2": 2.12, "shortest_distance_across_A": 1.84, "interface_dipole_eV": 0.71}, "standard_errors": {}, "definitions": {"electron_barrier_eV": "The substrate's conduction edge less the Fermi level.", "hole_barrier_eV": "The Fermi level less the substrate's valence edge.", "work_of_separation_J_per_m2": "The energy to part the interface into two relaxed slabs, with the film still strained.", "shortest_distance_across_A": "The shortest distance between an atom of the substrate and one of the film.", "interface_dipole_eV": "How far joining raises the film's levels against the substrate's, from where a common vacuum level puts them."}, "search": ["the learned potential PET-MAD, with D3's dispersion, relaxed 32 placings of 4 pairs of endings, and has a work of separation of 1.89 J/m² for this one", "GaP(100) is made neutral by a partly filled outer plane, and ends, before relaxing and in 2 cells of its face, in Ga, P₂ at 1.4 Å, Ga₂ at 2.7 Å", "SrRuO₃ ends, before relaxing and in one cell of its face, in Ru₂O₂, O₂ at 0.5 Å, Sr₂O₂ at 2.2 Å", "in the search, ferromagnetic SrRuO₃ kept its bulk's structure throughout"], "other_endings": ["in the same DFT with GaP ending in P, Ga₂ at 1.4 Å, P₂ at 2.7 Å, which ranks 0.25 J/m² behind: electron barrier 1.39 eV, hole barrier 0.82 eV, dipole −1.16 eV and work of separation 2.24 J/m², with a bare ionisation energy of 6.70 eV for GaP and O–P nearest across (its joined cell's furthest atom, of P, moved 0.85 Å; less sure, for a field in a slab and states deep in a bare slab's gap)", "in the same DFT with SrRuO₃ ending in Sr₂O₂, Ru₂O₂ at 1.8 Å, O₂ at 2.2 Å, which ranks 0.88 J/m² behind: electron barrier 1.63 eV, hole barrier 0.59 eV, dipole −2.85 eV and work of separation 1.14 J/m², with a bare work function of 1.86 eV for SrRuO₃ and O–Ga nearest across (its joined cell's furthest atom, of Ga, moved 0.65 Å)"], "bonding": "shortest distance across 1.84 Å (O–Ga, the film's atom first); contacts within 1.17 times their covalent radii and 0.7 Å of both atoms' shortest: O–Ga 3.4 per nm² at 1.84 Å, Ru–P 6.8 per nm² at 2.43 Å", "structure": {"cell_A": [[3.843, 3.843, 0.0], [-3.843, 3.843, 0.0], [0.0, 0.0, 43.2]], "symbols": "Ga P P Ga Ga P P Ga Ga P P Ga Ga P P Ga Ga P P Ga Ga P P Ga Ga P P Ga Sr Sr O O O O Ru Ru O O Sr Sr O O O O Ru Ru O O Sr Sr O O O O Ru Ru O O", "substrate_atoms": 28, "positions_from_the_learned_potential_A": [[1.92, 1.92, 7.06], [-1.92, 3.59, 7.19], [1.92, 4.1, 7.19], [-3.84, 3.84, 8.64], [0.0, 3.84, 8.64], [-0.0, 5.76, 10.02], [0.01, 1.92, 10.03], [-1.92, 5.76, 11.38], [-1.92, 1.92, 11.37], [-1.92, 3.84, 12.73], [1.92, 3.84, 12.73], [-0.0, 0.0, 14.09], [0.0, 3.84, 14.09], [0.0, 5.76, 15.45], [0.0, 1.92, 15.45], [-1.92, 5.76, 16.81], [-1.92, 1.92, 16.81], [-1.92, 3.84, 18.17], [1.92, 3.84, 18.17], [0.0, 0.01, 19.53], [0.0, 3.84, 19.5], [-0.01, 5.74, 20.87], [0.02, 1.95, 20.88], [-1.91, 5.76, 22.28], [1.91, 5.76, 22.21], [-2.21, 3.81, 23.62], [2.2, 3.89, 23.61], [0.0, 3.74, 23.98], [-0.08, 2.0, 36.14], [-0.06, 5.87, 36.14], [-1.68, 4.05, 36.14], [1.74, 3.63, 36.14], [1.71, 5.77, 34.36], [0.02, 0.23, 34.36], [1.94, 3.85, 34.13], [-1.9, 3.85, 34.13], [-1.68, 5.77, 33.9], [0.02, 3.63, 33.9], [0.12, 1.86, 32.12], [0.09, 5.68, 32.12], [-2.13, 3.65, 32.12], [2.14, 4.08, 32.12], [0.02, 3.63, 30.35], [-1.68, 5.77, 30.35], [-1.9, 3.85, 30.12], [1.94, 3.85, 30.12], [0.02, 0.23, 29.89], [1.71, 5.77, 29.89], [-0.08, 2.0, 28.11], [-0.06, 5.87, 28.11], [-1.68, 4.05, 28.11], [1.74, 3.63, 28.11], [1.71, 5.77, 26.33], [0.02, 0.23, 26.33], [1.94, 3.85, 26.1], [-1.9, 3.85, 26.1], [-1.68, 5.77, 25.87], [0.02, 3.63, 25.87]], "relaxed_positions_A": [[1.92, 1.92, 7.06], [-1.92, 3.59, 7.19], [1.92, 4.1, 7.19], [-3.84, 3.84, 8.64], [0.0, 3.84, 8.64], [-0.0, 5.76, 10.02], [0.01, 1.92, 10.03], [-1.92, 5.76, 11.38], [-1.92, 1.92, 11.37], [-1.92, 3.84, 12.73], [1.92, 3.84, 12.73], [0.0, 0.0, 14.09], [0.0, 3.84, 14.09], [0.0, 5.76, 15.45], [0.0, 1.92, 15.45], [-1.92, 5.76, 16.81], [-1.92, 1.92, 16.81], [-1.92, 3.84, 18.17], [1.92, 3.84, 18.17], [-0.0, 0.01, 19.55], [0.0, 3.84, 19.51], [-0.01, 5.74, 20.88], [0.01, 1.96, 20.89], [-1.91, 5.77, 22.28], [1.91, 5.78, 22.25], [-2.21, 3.84, 23.63], [2.2, 3.88, 23.62], [-0.01, 3.76, 24.08], [-0.07, 1.97, 36.08], [-0.04, 5.84, 36.08], [-1.66, 4.02, 36.08], [1.76, 3.59, 36.08], [1.73, 5.74, 34.3], [0.03, 0.2, 34.3], [1.95, 3.82, 34.07], [-1.89, 3.82, 34.07], [-1.67, 5.74, 33.84], [0.03, 3.59, 33.84], [0.13, 1.82, 32.06], [0.11, 5.64, 32.06], [-2.12, 3.62, 32.06], [2.15, 4.04, 32.06], [0.02, 3.52, 30.31], [-1.59, 5.75, 30.3], [-1.91, 3.83, 30.09], [1.94, 3.84, 30.08], [0.02, 0.32, 29.87], [1.61, 5.75, 29.91], [-0.1, 2.01, 28.06], [-0.05, 5.84, 28.07], [-1.71, 3.98, 28.14], [1.74, 3.67, 28.13], [1.63, 5.75, 26.29], [0.02, 0.33, 26.29], [2.03, 3.82, 26.04], [-1.99, 3.84, 26.05], [-1.51, 5.74, 26.01], [0.02, 3.41, 25.88]], "largest_force_eV_per_A": 0.032}, "notes_on_the_results": {"warnings": ["GaP's bare levels, and so the dipole, are those of its partly filled plane, and may be far from a real surface's. So may the line-up, where the crystals hardly bond."]}, "run_times": ["structure search with the learned potential PET-MAD and D3 (58 atoms): 210 s on 16 vCPUs (Intel Xeon).", "r²SCAN+rVV10 potentials and edges of a bulk crystal in our DFT code (2 atoms): 3 s on 16 vCPUs (AMD EPYC).", "HSE06 band edges of a bulk crystal in our DFT code (2 atoms): 8 s on 16 vCPUs (Intel Xeon).", "r²SCAN+rVV10 relaxation of a slab in our DFT code, 8 runs (28 to 58 atoms): 42 to 1,051 s each on 16 vCPUs (AMD EPYC).", "r²SCAN+rVV10 single point of a slab in our DFT code, 7 runs (28 to 58 atoms): 27 to 184 s each on 16 vCPUs (AMD EPYC)."]}